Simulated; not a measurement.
{"title": "Diffusion of C through Os, as an interstitial", "series": ["C in elemental metals, between the sites", "Light impurities in Os, between the sites"], "method": "Plane-wave PAW DFT in VASP 6.6.1, in a neutral periodic cell of the ideal crystal, of fixed size, with no spin–orbit coupling. The supercells have no spin, though PBEsol tested the guest's main structures for a moment. The learned potentials PET-OMat-S 1.0 and PET-MAD-S 1.6 proposed structures and shaped the optimiser's steps, and give none of the values. r²SCAN relaxed them with quicker settings: a coarse 3×3×2 k-mesh, a smearing of 0.2 eV, a cutoff of 400 eV, and softer PAW datasets, some with fewer semicore shells. Those also gave the guest's force constants, by central differences with the host held still. Its final energies are single points at 500 eV, with the recommended or harder datasets, on a 5×5×5 mesh in the coarse mesh's density (Harris's energy), extrapolated from a smearing of 0.1 eV to none. For those each structure was given any symmetry that it had within 0.1 Å, and stretched to those datasets' lattice, which was relaxed at 800 eV. r²SCAN+rVV10, PBEsol and RPBE gave single points at those structures on the coarse mesh, stretched to each one's own lattice (for r²SCAN+rVV10 only to first order, by the pressure), and take r²SCAN's correction for the mesh and its force constants. Each relaxed its own gases and elements.", "search": "Between them the potentials found 4 forms and tried 60 paths. r²SCAN's runs on those that could matter numbered 6 for single points, 1 for relaxations and 2 for searches for saddles. Each new saddle that converged was followed down to its ends. Twenty random cases were searched again, harder and from another seed but with the same potentials. They gave no path that was over 0.02 eV (1%) lower. The guest may push out a host atom that stays near, but the crystal has no other defect. In a real film, grain boundaries are often much faster than the lattice.", "definitions": "A migration barrier is the highest saddle of the lowest path found on which the guest can travel without end in those directions, over its lowest form. Directions are on the conventional cell's three axes. The diffusivity is a lone interstitial's, from harmonic transition-state theory for each hop found, summed over the crystal's network of them. It counts only the guest's own vibrations, and leaves out the host's, tunnelling, recrossing, expansion, melting and changes of phase. The theory fails where a barrier is under a few kT, and an error of 0.1 eV is 0.75 decades at 400 °C. The activation energy and D₀ are those of the tangent to ln D against 1/kT. The permeability is the interstitials' steady flux times a film's thickness, with 1 bar of each named gas on one side and no guest on the other. It assumes a dilute solution, surfaces in equilibrium with the gases, and that no compound of the guest forms, so under a reactive gas it's only a coefficient, to be scaled down to the guest's real activity. A relaxation volume is the defect's swelling of the crystal at a fixed shape: the rise in the cell's pressure times its volume, over the bulk modulus for an even scaling of the perfect crystal. A free crystal's can differ much where the crystal is anisotropic or its atoms shift under pressure, and a small one even in sign. The strain energy is roughly what the even swelling would release, and hasn't been taken off.", "known_errors": "The main method was set against measurements of B, C, N or O in metals, few of which are the metals of chips: 17 activation energies were off by 11% on average (0.16 eV, at worst 0.59, and 8 too high), and their changes between hosts by 43%, with the right sign in 26 of the 27 large ones; 14 diffusivities were off by 1.3 decades on average (at worst 2.8, and 2 too high). That missed our marks for the diffusivities. Any other quantity here is unchecked. In tests, a still finer mesh moved barriers by up to 0.04 eV (3%) in eight cases, harder datasets at 600 eV by up to 0.01 eV (1%) in six, and a self-consistent density by as much in five. The fine mesh's own correction can be 0.2 eV (about 10%), so the path that the coarse one chose may not be quite the lowest. The cell's size wasn't tested. Relaxation volumes come from the coarse mesh, and were up to 12% off for five interstitials, and probably about 20% for copper's vacancy, though one doubtful test gave 50%. A hop that seemed to lie well under the highest had only one single point, which can miss its top.", "host": {"name": "Os", "structure": "hexagonal close-packed", "space_group": "P6_3/mmc (194)", "r²SCAN lattice constants, Å": [2.74, 2.74, 4.322], "r²SCAN bulk modulus, under a uniform stretch with no relaxation, GPa": 436, "supercell": "96 sites, about 11 Å or more from their images"}, "traps": "In r²SCAN, a vacancy binds this guest by 1.84 eV. Such traps lower the effective diffusivity, but not the steady permeation by interstitials.", "values": {"migration barrier along [0 0 1], eV": {"static": {"r²SCAN": 1.38, "r²SCAN+rVV10": 1.41, "PBEsol": 1.53, "RPBE": 1.35}, "with zero-point energies": {"r²SCAN": 1.38, "r²SCAN+rVV10": 1.4, "PBEsol": 1.53, "RPBE": 1.35}}, "migration barrier in all three dimensions, eV": {"static": {"r²SCAN": 1.64, "r²SCAN+rVV10": 1.68, "PBEsol": 1.76, "RPBE": 1.58}, "with zero-point energies": {"r²SCAN": 1.63, "r²SCAN+rVV10": 1.67, "PBEsol": 1.75, "RPBE": 1.57}}, "agreement": "r²SCAN, r²SCAN+rVV10, PBEsol and RPBE put the lowest static barrier from 1.35 to 1.53 eV, a spread of 13% of r²SCAN's value.", "diffusivity in the fastest direction": {"direction, in r²SCAN at 400 °C": "along [0 0 1]", "log₁₀ D, with D in m²/s": {"100 °C": {"r²SCAN": -25.1, "r²SCAN+rVV10": -25.5, "PBEsol": -27.2, "RPBE": -24.8}, "400 °C": {"r²SCAN": -16.8, "r²SCAN+rVV10": -16.9, "PBEsol": -17.9, "RPBE": -16.5}, "800 °C": {"r²SCAN": -12.9, "r²SCAN+rVV10": -13.0, "PBEsol": -13.6, "RPBE": -12.7}}, "activation energy at 400 °C, eV": {"r²SCAN": 1.39, "r²SCAN+rVV10": 1.42, "PBEsol": 1.55, "RPBE": 1.36}, "log₁₀ D₀ at 400 °C, with D₀ in m²/s": {"r²SCAN": -6.3, "r²SCAN+rVV10": -6.3, "PBEsol": -6.3, "RPBE": -6.3}}, "diffusivity in the slowest direction": {"direction, in r²SCAN at 400 °C": "within the (0 0 1) plane", "log₁₀ D, with D in m²/s": {"100 °C": {"r²SCAN": -28.4, "r²SCAN+rVV10": -28.9, "PBEsol": -30.0, "RPBE": -27.5}, "400 °C": {"r²SCAN": -18.4, "r²SCAN+rVV10": -18.7, "PBEsol": -19.3, "RPBE": -18.0}, "800 °C": {"r²SCAN": -13.8, "r²SCAN+rVV10": -14.0, "PBEsol": -14.4, "RPBE": -13.5}}, "activation energy at 400 °C, eV": {"r²SCAN": 1.65, "r²SCAN+rVV10": 1.69, "PBEsol": 1.77, "RPBE": 1.58}, "log₁₀ D₀ at 400 °C, with D₀ in m²/s": {"r²SCAN": -6.1, "r²SCAN+rVV10": -6.1, "PBEsol": -6.1, "RPBE": -6.1}}, "log₁₀ of the permeability in the fastest direction, in atoms m⁻¹ s⁻¹": {"under CH₄ and H₂": {"100 °C": {"r²SCAN": -47.1, "r²SCAN+rVV10": -46.2, "PBEsol": -47.1, "RPBE": -44.8}, "400 °C": {"r²SCAN": -13.8, "r²SCAN+rVV10": -13.3, "PBEsol": -13.8, "RPBE": -12.6}, "800 °C": {"r²SCAN": 1.9, "r²SCAN+rVV10": 2.2, "PBEsol": 1.9, "RPBE": 2.6}}}}, "the lowest form, in r²SCAN": {"form": "The guest lies 1.92 Å from the nearest site, which is one of Os.", "guest's nearest atoms' distances, Å": {"Os": [2.03, 2.03, 2.03, 2.03, 2.03, 2.03]}, "guest's Bader charge, e": -0.93, "guest's Bader volume, Å³": 6.6, "quanta of the guest's vibrations, meV": [70, 87, 87], "relaxation volume, Å³": 8.1, "strain energy of the fixed cell, eV": 0.07, "atoms around the guest (x y z from it, Å)": "Os 0.00 1.70 -1.11; Os -1.47 -0.85 -1.11; Os 1.47 -0.85 -1.11; Os -1.47 0.85 1.11; Os 1.47 0.85 1.11; Os 0.00 -1.70 1.11; Os -2.77 1.60 -1.10; Os 2.77 1.60 -1.10; Os 0.00 -3.20 -1.10; Os 0.00 3.20 1.10; Os 2.77 -1.60 1.10; Os -2.77 -1.60 1.10"}, "the highest saddle for travel along [0 0 1], in r²SCAN": {"on a hop in which": "the guest moves 2.16 Å", "form": "The guest lies 1.58 Å from the nearest site, which is one of Os.", "guest's nearest atoms' distances, Å": {"Os": [1.85, 1.85, 1.85]}, "guest's Bader charge, e": -0.64, "guest's Bader volume, Å³": 6.8, "quanta of the guest's vibrations across the path, meV": [119, 119], "relaxation volume, Å³": 10.1, "strain energy of the fixed cell, eV": 0.1, "atoms around the guest (x y z from it, Å)": "Os -1.61 0.93 0.00; Os 1.61 0.93 0.00; Os 0.00 -1.85 0.00; Os 0.00 1.60 -2.15; Os -1.39 -0.80 -2.15; Os 1.39 -0.80 -2.15; Os 0.00 1.60 2.15; Os -1.39 -0.80 2.15; Os 1.39 -0.80 2.15; Os 0.00 3.21 0.00; Os 2.78 -1.60 0.00; Os -2.78 -1.60 0.00"}, "the highest saddle for travel in all three dimensions, in r²SCAN": {"on a hop in which": "the guest moves 1.65 Å", "form": "The guest lies 1.57 Å from the nearest site, which is one of Os.", "guest's nearest atoms' distances, Å": {"Os": [1.86, 1.87, 1.87]}, "guest's Bader charge, e": -0.72, "guest's Bader volume, Å³": 6.8, "quanta of the guest's vibrations across the path, meV": [107, 114], "relaxation volume, Å³": 10.6, "strain energy of the fixed cell, eV": 0.11, "atoms around the guest (x y z from it, Å)": "Os -0.72 -0.42 1.66; Os -0.70 1.44 -0.96; Os 0.90 -1.33 -0.96; Os -1.99 -1.15 -0.78; Os 2.07 1.20 -0.81; Os 0.68 2.00 1.39; Os 2.07 -0.41 1.39; Os -0.64 -0.37 -2.97; Os -2.04 2.00 1.39; Os 0.72 -2.77 1.39"}, "path": {"about": "These hops can be repeated without end, with any steps between forms that differ by under 0.35 Å, which are taken to have no barrier and aren't listed. Energies here are r²SCAN's with the quicker settings, which can be 0.1 eV or more off, over form A, which is the lowest. A form with no energy wasn't fully relaxed in DFT, and its shape may be a learned potential's.", "forms": {"A": {"energy, eV": 0.0, "form": "The guest lies 1.92 Å from the nearest site, which is one of Os.", "guest's nearest atoms' distances, Å": {"Os": [2.03, 2.03, 2.03, 2.03, 2.03, 2.03]}}}, "hops": [{"from": "A", "to": "A", "in which": "the guest moves 2.16 Å", "top, eV": 1.36}]}, "run_times": ["a perfect crystal, relaxed in r²SCAN in VASP, 4 runs (2 atoms): 68 to 177 s each on 32 vCPUs (AMD EPYC).", "a perfect crystal, relaxed in PBEsol in VASP, 3 runs (2 atoms): 49 to 79 s each on 32 vCPUs (AMD EPYC).", "a perfect crystal, relaxed in RPBE in VASP, 3 runs (2 atoms): 35 to 118 s each on 32 vCPUs (AMD EPYC, Intel Xeon).", "a perfect crystal, relaxed in r²SCAN+rVV10 in VASP, 3 runs (2 atoms): 68 to 134 s each on 32 vCPUs (AMD EPYC, Intel Xeon).", "a reference gas, relaxed in r²SCAN in VASP, with its vibrations, 2 runs (2 to 5 atoms): 197 to 443 s each on 16 vCPUs (AMD EPYC).", "a reference gas, relaxed in PBEsol in VASP, with its vibrations, 2 runs (2 to 5 atoms): 195 to 223 s each on 16 vCPUs (AMD EPYC).", "a reference gas, relaxed in RPBE in VASP, with its vibrations, 2 runs (2 to 5 atoms): 90 to 269 s each on 16 vCPUs (AMD EPYC, Intel Xeon).", "a reference gas, relaxed in r²SCAN+rVV10 in VASP, with its vibrations, 2 runs (2 to 5 atoms): 550 to 2,214 s each on 16 vCPUs (AMD EPYC).", "single points in r²SCAN and r²SCAN+rVV10 in VASP, with Bader charges by critic2, and r²SCAN's levels on the fine mesh, 4 runs (96 to 97 atoms): 2,436 to 5,312 s each on 32 vCPUs (AMD EPYC, Intel Xeon).", "a PBEsol single point in VASP, on the coarse mesh, 4 runs (96 to 97 atoms): 888 to 1,539 s each on 16 vCPUs (AMD EPYC, Intel Xeon).", "a RPBE single point in VASP, on the coarse mesh, 4 runs (96 to 97 atoms): 1,015 to 2,163 s each on 16 vCPUs (AMD EPYC, Intel Xeon).", "a search for forms and paths with the learned potential PET-OMat-S 1.0, which only proposes structures (97 atoms): 405 s on 8 vCPUs (AMD EPYC).", "a search for forms and paths with the learned potential PET-MAD-S 1.6, which only proposes structures (97 atoms): 639 s on 8 vCPUs (Intel Xeon).", "the choice of the next runs, with any further paths from the learned potential PET-OMat-S 1.0, 3 runs: 2 to 3 s each on 4 vCPUs (AMD EPYC).", "a r²SCAN single point in VASP, to screen a proposed structure, 6 runs (97 atoms): 1,275 to 2,700 s each on 16 vCPUs (AMD EPYC, Intel Xeon).", "a r²SCAN relaxation in VASP, with the guest's force constants (97 atoms): 5,210 s on 32 vCPUs (Intel Xeon).", "a r²SCAN search for a saddle in VASP, with the guest's force constants and a descent to its ends, 2 runs (97 atoms): 4,933 to 7,435 s each on 32 vCPUs (AMD EPYC).", "PBEsol single points in VASP, with and without spin, 2 runs (97 atoms): 2,392 to 3,173 s each on 16 vCPUs (Intel Xeon)."]}